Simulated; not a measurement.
{"series": "On fluorinated α-Al₂O₃(0001), with 15.3 F per nm², one Al atom takes one NH₃ after another", "what_changes": "their number", "about": "These values are gathered from the members' own records, and the series may have further members that aren't given here. A pair of members is compared in the methods that have both. The methods disagree on it if two put it in opposite orders, each by more than any stated margin, and it's otherwise too close to tell if one is within that margin. Signs are counted likewise. A percentage is null where the mean size is within the margin. Agreement between methods doesn't show that they're right.", "quantities": [{"quantity": "the energy of the whole removal from this site, in eV", "methods_and_checks": ["A model of a step in thermal atomic layer etching. Materials and reagents are varied systematically, so this pair needn't be a known or workable etch. Each value is the energy of its equation's right side less the left, so a large positive one is a very unfavourable step. What isn't in square brackets is a gas. Each gas is the one written molecule, though some would condense or form dimers, as those of Al and Ga do strongly. Plane-wave PAW DFT, with no zero-point terms. Learned potentials proposed the structures, r²SCAN+rVV10 converged them, and any other method is a single point on those. RPBE has no dispersion term, so can put a state that dispersion binds, as it does a large adsorbed molecule, far too high. This sort of step hasn't been checked against measurements on surfaces. With two or more ligands on the atom, one search alone can miss a far lower form. "], "members": [{"member": "1", "note": "[surface] + NH₃ → [vacancy] + AlF₃(NH₃). Its own record lists a doubt.", "r²SCAN+rVV10": 2.98, "HSE06-D3(BJ)": 2.79, "rev-vdW-DF2": 2.3, "RPBE": 0.95, "ωB97M-V": 2.87}, {"member": "2", "note": "[surface] + 2 NH₃ → [vacancy] + AlF₃(NH₃)₂. Its own record lists a doubt.", "r²SCAN+rVV10": 2.01, "HSE06-D3(BJ)": 1.89, "rev-vdW-DF2": 1.46, "RPBE": 0.34, "ωB97M-V": 1.96}], "agreement": {"margin": 0.03, "all methods but RPBE": {"on_each_member's_sign": {"agree": 2, "disagree": 0}, "on_each_pair's_order": {"agree": 1, "disagree": 0}}, "all methods": {"on_each_member's_sign": {"agree": 2, "disagree": 0}, "on_each_pair's_order": {"agree": 1, "disagree": 0}}, "HSE06-D3(BJ) against r²SCAN+rVV10": {"on_each_member's_sign": {"agree": 2, "disagree": 0}, "on_each_pair's_order": {"agree": 1, "disagree": 0}, "mean_difference": -0.155, "mean_absolute_difference_as_percent_of_the_mean_size": 6.2, "mean_absolute_difference_in_changes_between_members_as_percent_of_their_mean_size": 7.2}, "rev-vdW-DF2 against r²SCAN+rVV10": {"on_each_member's_sign": {"agree": 2, "disagree": 0}, "on_each_pair's_order": {"agree": 1, "disagree": 0}, "mean_difference": -0.615, "mean_absolute_difference_as_percent_of_the_mean_size": 24.6, "mean_absolute_difference_in_changes_between_members_as_percent_of_their_mean_size": 13.4}, "ωB97M-V against r²SCAN+rVV10": {"on_each_member's_sign": {"agree": 2, "disagree": 0}, "on_each_pair's_order": {"agree": 1, "disagree": 0}, "mean_difference": -0.08, "mean_absolute_difference_as_percent_of_the_mean_size": 3.2, "mean_absolute_difference_in_changes_between_members_as_percent_of_their_mean_size": 6.2}, "RPBE against r²SCAN+rVV10": {"on_each_member's_sign": {"agree": 2, "disagree": 0}, "on_each_pair's_order": {"agree": 1, "disagree": 0}, "mean_difference": -1.85, "mean_absolute_difference_as_percent_of_the_mean_size": 74.1, "mean_absolute_difference_in_changes_between_members_as_percent_of_their_mean_size": 37.1}}}]}